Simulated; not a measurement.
{"material": "Pm-3m BaMoO₃(100) on I4/mmm Ba₂SnO₄(001)", "family": "metals on semiconductors and insulators", "design": {"substrate": "Ba2SnO4", "film": "BaMoO3", "fit": 1}, "method": "One abrupt interface between two stoichiometric slabs in vacuum, at 0 K, with the film strained to the substrate. Each crystal was relaxed beforehand in r²SCAN+rVV10 in VASP. The learned potential PET-MAD ranked its faces and endings, and with D3 chose the arrangement, and but for a ferromagnet set the film's thinning and inner displacements and each slab's far face, which DFT holds as they are. r²SCAN+rVV10 in our DFT code (PAW, 480 eV, dipole correction) relaxed up to 6 Å on each side of the interface, and the same atoms of each slab alone, for up to three pairs of endings. The values are those of the pair with the highest work of separation less what its two cuts cost in the potential. Band edges are those of the unstrained bulk crystals in HSE06, plus any spin–orbit shift from r²SCAN in VASP, lined up by the atoms' potentials in each slab's middle, and followed to the interface along any field there.", "check_against_measurements": {"summary": "The barriers were compared with published measurements on 249 pairs, whatever face was measured and with a pair's two barriers related by its measured gap, and were 0.45 eV off for electrons and 0.53 for holes (root mean square), with the largest misses on wide gaps. Their differences between two substrates under one metal beat predicting none, though for electrons only narrowly without the gaps of over 5 eV, but those between two metals on one substrate didn't: they were 0.44 eV off against 0.38, though 70% of those measured at 0.2 eV or more had the right sign. The works were compared with those of 62 pairs, mostly from liquid drops on ceramics or glass and then raised by 28% (the median by which the solid metals' calculated surface energies exceed their liquids' measured surface tensions), and were 0.76 J/m² too high on average, most of all on nitrides, SiC and diamond, and their differences were worse than predicting none (1.04 against 0.54 J/m²). The dipole is unchecked. Where two metals' barriers were calculated to differ by 0.65 eV or more, the measured difference was typically a third of that, so a ranking of metals is the calculation's, and may not hold in real contacts. The 25 electron barriers that were calculated at 0.6 eV or less, with 1.5 eV or more for holes, were 0.5 eV too low on average. About a fifth of the library was added after this comparison: most of its magnets, ordered alloys and semimetals, every crystal of over 24 atoms, and those with Pr, Nd or a noble gas. Eleven electron barriers with those metals, seven of them Cr's, were then 0.77 eV off, or 0.43 without Cr on BN, which was 2.2 eV too low. Three more were stopped unfinished.", "properties": {"electron barrier": {"bar": "missed, with an error in a change of substrate of 0.63 eV, against a bar of 0.40 and 1.31 for predicting no change", "least_change_taken_as_resolved": "0.65 eV"}, "hole barrier": {"bar": "missed, with an error in a change of substrate of 0.80 eV, against a bar of 0.40 and 1.71 for predicting no change", "least_change_taken_as_resolved": "0.8 eV"}}, "failed": {"a barrier's change between two metals on one substrate": "an error of 0.44 eV, against a bar of 0.40 and 0.38 for predicting no change", "work of separation": "an error in a change of 1.04 J/m², against a bar of 0.45 and 0.54 for predicting no change"}}, "known_limit": "Against measurements of liquid metals on crystals with a gap, this method's works of separation did worse than predicting no change. They are those of ideal, clean faces, and can be many times the measured ones, above all on diamond, SiC and nitrides. Our DFT code often warns that a k-mesh, which is shifted off Γ, lacks the crystal's symmetry. For 107 bulk crystals with that warning, the HSE06 gaps were within 0.1 eV of VASP's. Its effect on the slabs is untested.", "warnings": ["Nothing tests whether the two crystals would react, or whether this interface could be grown. Other faces, endings or oxygen contents can give very different values."], "substrate": {"formula": "Ba2SnO4", "space_group": "I4/mmm", "lattice_lengths_A": [4.144, 4.144, 13.277], "face": "(001)", "cells_in_the_ending": 1, "outer_planes_before_relaxing": "BaO, SnO₂ at 2.1 Å", "hse06_gap_eV": 4.42, "spin_orbit_coupling_included": true, "bare_ionisation_energy_eV": 4.86, "bare_electron_affinity_eV": 0.44}, "film": {"formula": "BaMoO3", "space_group": "Pm-3m", "lattice_lengths_A": [4.03, 4.03, 4.03], "face": "(100)", "cells_in_the_ending": 1, "outer_planes_before_relaxing": "MoO₂, BaO at 2.0 Å", "bare_work_function_eV": 3.42}, "fit": "1 cell of BaMoO₃(100) on 1 of Ba₂SnO₄(001), with [001] along [010], in 17.2 Å² and 36 atoms; the film is strained by +2.8% and +2.8% in the plane and −1.7% along its normal", "values": {"electron_barrier_eV": 0.75, "hole_barrier_eV": 3.67, "work_of_separation_J_per_m2": 2.86, "shortest_distance_across_A": 2.06, "interface_dipole_eV": 2.23}, "standard_errors": {}, "definitions": {"electron_barrier_eV": "The substrate's conduction edge less the Fermi level.", "hole_barrier_eV": "The Fermi level less the substrate's valence edge.", "work_of_separation_J_per_m2": "The energy to part the interface into two relaxed slabs, with the film still strained.", "shortest_distance_across_A": "The shortest distance between an atom of the substrate and one of the film.", "interface_dipole_eV": "How far joining raises the film's levels against the substrate's, from where a common vacuum level puts them."}, "search": ["the learned potential PET-MAD, with D3's dispersion, relaxed 32 placings of 2 pairs of endings, and has a work of separation of 3.08 J/m² for this one", "Ba₂SnO₄ ends, before relaxing and in one cell of its face, in BaO, SnO₂ at 2.1 Å", "BaMoO₃ ends, before relaxing and in one cell of its face, in MoO₂, BaO at 2.0 Å"], "other_endings": [], "bonding": "shortest distance across 2.06 Å (Mo–O, the film's atom first); contacts within 1.17 times their covalent radii and 0.7 Å of both atoms' shortest: Mo–O 5.8 per nm² at 2.06 Å, O–Ba 23.3 per nm² at 2.90 Å", "structure": {"cell_A": [[4.144, 0.0, 0.0], [0.0, 4.144, 0.0], [0.0, 0.0, 43.2]], "symbols": "O Ba Sn O O Ba O O Ba Sn O O Ba O O Ba Sn O O Ba O Ba O Mo O O Ba O Mo O O Ba O Mo O O", "substrate_atoms": 21, "positions_from_the_learned_potential_A": [[4.14, 0.0, 6.96], [2.07, 2.07, 7.06], [4.14, 0.0, 9.0], [2.07, 0.0, 9.0], [4.14, 2.07, 9.01], [2.07, 2.07, 10.95], [4.14, 0.0, 11.07], [2.07, 2.07, 13.57], [0.0, 0.0, 13.69], [2.07, 2.07, 15.64], [0.0, 2.07, 15.64], [2.07, 0.0, 15.64], [4.14, 4.14, 17.58], [2.07, 2.07, 17.71], [0.01, 4.14, 20.23], [2.08, 2.07, 20.32], [0.01, 4.14, 22.26], [2.08, 4.14, 22.34], [0.01, 2.07, 22.34], [2.08, 2.07, 24.32], [0.01, 0.0, 24.37], [2.08, 2.08, 36.1], [0.01, 0.0, 36.24], [0.01, 0.0, 34.28], [0.01, 2.07, 34.29], [2.08, 0.0, 34.29], [2.08, 2.07, 32.25], [0.01, 0.01, 32.28], [0.01, 0.0, 30.29], [0.01, 2.08, 30.29], [2.08, 0.0, 30.29], [2.07, 2.07, 28.31], [0.01, 0.0, 28.31], [0.01, 0.0, 26.35], [0.01, 2.07, 26.35], [2.08, 0.0, 26.35]], "relaxed_positions_A": [[4.14, 0.0, 6.96], [2.07, 2.07, 7.06], [4.14, 0.0, 9.0], [2.07, 0.0, 9.0], [4.14, 2.07, 9.01], [2.07, 2.07, 10.95], [4.14, 0.0, 11.07], [2.07, 2.07, 13.57], [0.0, 0.0, 13.69], [2.07, 2.07, 15.64], [0.0, 2.07, 15.64], [2.07, 0.0, 15.64], [4.14, 4.14, 17.58], [2.07, 2.07, 17.71], [0.0, 4.14, 20.2], [2.07, 2.07, 20.34], [0.0, 4.14, 22.25], [2.07, 4.14, 22.28], [0.0, 2.07, 22.28], [2.07, 2.07, 24.33], [0.0, 0.0, 24.31], [2.08, 2.07, 36.15], [0.0, -0.0, 36.29], [0.0, 0.0, 34.33], [0.01, 2.07, 34.34], [2.08, 0.0, 34.34], [2.07, 2.07, 32.3], [0.0, 0.0, 32.33], [0.0, 0.0, 30.36], [0.0, 2.07, 30.36], [2.07, 0.0, 30.36], [2.07, 2.07, 28.35], [0.0, 0.0, 28.4], [0.0, 0.0, 26.37], [0.0, 2.07, 26.37], [2.07, 0.0, 26.37]], "largest_force_eV_per_A": 0.011}, "run_times": ["structure search with the learned potential PET-MAD and D3 (36 atoms): 85 s on 16 vCPUs (Intel Xeon).", "r²SCAN+rVV10 potentials and edges of a bulk crystal in our DFT code (7 atoms): 5 s on 16 vCPUs (AMD EPYC).", "HSE06 band edges of a bulk crystal in our DFT code (7 atoms): 8 s on 16 vCPUs (Intel Xeon).", "r²SCAN+rVV10 relaxation of a slab in our DFT code (36 atoms): 449 s on 16 vCPUs (AMD EPYC).", "r²SCAN+rVV10 single point of a slab in our DFT code, 3 runs (15 to 36 atoms): 15 to 51 s each on 16 vCPUs (AMD EPYC).", "r²SCAN+rVV10 relaxation of a slab in our DFT code, 2 runs (15 to 21 atoms): 30 to 268 s each on 16 vCPUs (Intel Xeon)."]}